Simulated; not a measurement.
{"material": "amorphous Ge₂₃S₄₄.₇Te₃₂.₃", "family": "chalcogenide glasses", "design": {"Ge": 23, "As": 0, "Sb": 0, "Si": 0, "Ga": 0, "chalcogens": {"S": 58, "Te": 42}}, "nominal_atomic_percent": {"Ge": 23, "S": 44.66, "Te": 32.34}, "method": "One small cell of this glass, which a learned potential quenched from the melt. r²SCAN-D3 in the DFT code relaxed the atoms without spin, in a cell whose volume the potential had set, and HSE06 was run on the result. A gap lies between a cell's highest filled and lowest empty levels at Γ. The gap without tail states leaves about four orbitals per hundred atoms out of each band. The formation energy is from the elements' crystals, with no correction. The quench is many orders of magnitude faster than any real melt's, and the glass has no hydrogen or pores, so a deposited film may be denser or lighter. This composition may crystallise or unmix when it is really melted. In tests r²SCAN-D3 lowered the potential's resting cells by 20 to 75 meV/atom, so the potential's structures are approximate.", "check_against_measurements": "None of these values has been checked against measurements.", "atoms_in_the_cell": {"Ge": 18, "S": 36, "Te": 26}, "shows_crystalline_order": false, "formation_energy_ev_per_atom": -0.14, "r2scan_gap_ev": 0.698, "r2scan_gap_without_tail_states_ev": 1.438, "hse06_gap_ev": 0.993, "hse06_gap_without_tail_states_ev": 1.92, "relaxation": {"converged": true, "steps": 15, "energy_change_ev": -3.355, "largest_force_left_ev_per_angstrom": 0.043}, "structure_from_the_learned_potential": {"cubic_cell_side_angstrom": 13.656, "positions_angstrom": {"Ge": [[8.148, 8.044, 0.77], [8.435, 5.433, 6.985], [13.05, 3.768, 4.079], [2.809, 9.505, 0.799], [12.041, 0.623, 5.155], [7.189, 10.164, 8.682], [13.549, 5.06, 0.973], [13.479, 11.592, 6.787], [4.986, 12.585, 9.661], [4.901, 7.761, 1.896], [9.951, 7.983, 8.812], [10.102, 5.58, 2.204], [9.857, 2.332, 6.279], [2.266, 12.917, 8.896], [7.436, 6.795, 3.861], [9.064, 9.844, 11.456], [2.759, 12.013, 12.239], [13.173, 8.997, 8.188]], "S": [[10.328, 4.523, 6.211], [3.91, 0.786, 8.991], [2.245, 12.853, 0.592], [0.145, 1.546, 4.172], [5.644, 9.191, 7.411], [10.663, 8.373, 10.91], [10.085, 1.332, 4.262], [0.883, 9.641, 6.527], [1.107, 4.802, 2.805], [1.037, 4.443, 12.804], [12.221, 12.046, 4.992], [9.215, 9.874, 7.84], [7.042, 12.419, 8.835], [8.611, 6.198, 9.093], [11.607, 1.309, 7.256], [2.774, 7.334, 1.335], [0.545, 8.24, 10.006], [1.14, 12.765, 10.827], [9.678, 6.521, 0.208], [6.208, 7.082, 0.201], [2.799, 9.757, 12.236], [4.895, 12.635, 11.898], [7.015, 9.31, 10.72], [8.156, 4.855, 3.04], [11.24, 6.73, 3.718], [8.734, 10.049, 13.654], [4.667, 4.4, 10.647], [1.127, 13.38, 7.044], [8.164, 8.668, 2.895], [4.758, 10.002, 1.822], [11.684, 7.47, 7.459], [8.165, 7.331, 5.874], [12.342, 11.046, 8.637], [6.656, 4.111, 6.819], [5.208, 6.714, 3.832], [3.531, 11.08, 8.845]], "Te": [[3.965, 3.784, 1.332], [6.035, 2.367, 0.165], [1.348, 3.006, 9.607], [2.38, 3.325, 7.018], [1.179, 2.055, 13.307], [11.467, 3.488, 1.48], [4.537, 12.528, 5.638], [0.488, 5.167, 6.369], [12.453, 1.335, 11.966], [0.853, 11.008, 1.676], [10.185, 12.2, 10.856], [5.375, 0.334, 3.433], [2.418, 7.104, 8.998], [9.066, 0.702, 0.937], [11.167, 3.701, 11.502], [8.155, 13.592, 12.114], [12.269, 11.6, 13.173], [6.781, 3.962, 11.684], [6.142, 10.289, 5.317], [3.95, 2.635, 3.882], [12.586, 8.543, 2.581], [7.548, 1.943, 7.42], [12.704, 4.501, 9.271], [13.048, 7.459, 0.127], [11.16, 12.704, 1.747], [3.922, 6.648, 11.272]]}}, "structure_relaxed_by_dft": {"cubic_cell_side_angstrom": 13.656, "positions_angstrom": {"Ge": [[8.055, 7.817, 0.578], [8.406, 5.459, 6.944], [12.838, 3.785, 4.114], [2.686, 9.731, 0.965], [12.042, 0.672, 5.326], [7.281, 10.18, 8.448], [13.473, 5.31, 1.125], [13.493, 11.603, 7.007], [5.053, 12.517, 9.462], [4.809, 7.791, 1.731], [10.044, 8.07, 8.71], [10.045, 5.493, 2.108], [9.873, 2.327, 6.576], [2.308, 13.026, 9.01], [7.342, 6.613, 3.713], [9.12, 9.932, 11.395], [3.005, 12.26, 12.375], [13.389, 8.934, 8.292]], "S": [[10.261, 4.502, 6.213], [4.041, 0.802, 8.921], [2.937, 13.214, 0.631], [0.053, 1.518, 4.2], [5.572, 9.291, 7.37], [10.707, 8.428, 10.805], [9.99, 1.256, 4.597], [0.909, 9.672, 6.532], [0.96, 4.903, 2.988], [0.919, 4.65, 12.943], [12.15, 12.062, 5.308], [9.322, 9.897, 7.632], [7.034, 12.414, 8.478], [8.693, 6.326, 8.995], [11.72, 1.422, 7.438], [2.678, 7.499, 1.215], [0.832, 7.936, 9.91], [1.376, 13.115, 11.015], [9.518, 6.261, 0.051], [6.059, 6.95, 0.089], [2.436, 10.085, 12.448], [5.169, 12.349, 11.666], [7.14, 9.375, 10.506], [8.099, 4.685, 2.959], [11.008, 6.679, 3.657], [8.594, 9.852, 13.539], [4.451, 4.144, 10.359], [1.024, 13.462, 7.257], [8.053, 8.465, 2.699], [4.791, 10.042, 1.751], [11.808, 7.559, 7.43], [7.882, 7.236, 5.77], [12.576, 10.908, 8.926], [6.699, 4.047, 6.999], [5.102, 6.668, 3.644], [3.437, 11.139, 8.762]], "Te": [[3.581, 3.365, 1.248], [5.003, 1.68, 13.244], [1.159, 2.919, 9.669], [2.4, 3.152, 7.128], [1.085, 2.302, 13.429], [11.546, 3.521, 1.334], [3.97, 12.482, 5.075], [0.735, 5.132, 6.348], [12.471, 1.62, 11.468], [0.859, 11.013, 2.373], [10.331, 12.261, 11.165], [5.876, 0.515, 3.849], [2.982, 7.446, 8.741], [9.497, 0.55, 1.243], [10.933, 3.665, 10.656], [8.374, 0.041, 12.399], [12.802, 11.739, 0.221], [6.381, 3.473, 11.624], [5.288, 10.112, 5.073], [4.649, 2.885, 3.854], [12.642, 8.682, 3.019], [7.782, 2.208, 8.107], [12.993, 4.823, 8.98], [12.963, 7.782, 0.462], [10.631, 11.853, 1.938], [4.405, 6.584, 10.788]]}}, "run_times": ["a learned potential's quench at 0.5 K/ps in LAMMPS, 4 melts to a run, 4 runs (399 to 401 atoms): 4,483 to 4,717 s each on 4 vCPUs (Intel Xeon).", "a learned potential's quench of 6 small cells in LAMMPS (80 atoms): 160 s on 4 vCPUs (Intel Xeon).", "r²SCAN-D3 relaxation, 6 runs (80 to 81 atoms): 88 to 497 s each on 16 vCPUs (AMD EPYC, Intel Xeon).", "r²SCAN-D3 single point, 6 runs (80 to 81 atoms): 9 to 41 s each on 16 vCPUs (AMD EPYC, Intel Xeon).", "HSE06 single point, 6 runs (80 to 81 atoms): 25 to 90 s each on 16 vCPUs (AMD EPYC, Intel Xeon)."]}